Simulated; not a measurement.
{"material": "Fm-3m GeTe(100) on Fd-3m MgRh₂O₄(100)", "family": "junctions of semiconductors and insulators", "design": {"substrate": "MgRh2O4", "film": "GeTe Fm-3m", "fit": 1}, "method": "One abrupt interface between two stoichiometric slabs in vacuum, at 0 K, with the film strained to the substrate. Each crystal was relaxed beforehand in r²SCAN+rVV10 in VASP. The learned potential PET-MAD ranked its faces and endings, and with D3 chose the arrangement, and but for a ferromagnet set the film's thinning and inner displacements and each slab's far face, which DFT holds as they are. r²SCAN+rVV10 in our DFT code (PAW, 480 eV, dipole correction) relaxed up to 6 Å on each side of the interface, and the same atoms of each slab alone, for up to three pairs of endings. The values are those of the pair with the highest work of separation less what its two cuts cost in the potential. Band edges are those of the unstrained bulk crystals in HSE06, plus any spin–orbit shift from r²SCAN in VASP, lined up by the atoms' potentials in each slab's middle, and followed to the interface along any field there.", "check_against_measurements": {"summary": "The valence offsets were compared with published measurements on 103 pairs, whatever face was measured, and the conduction offsets on 40, many of them derived from measured gaps. They were 0.91 and 0.93 eV off (root mean square). Half of the valence offsets were within 0.38 eV, but 19 missed by over 1 eV, and the worst by 3.9 eV. Sorted afterwards, those with a face that is said to be made neutral by a partly filled plane, or with a warning of a field, did no better than predicting no change, and those with a gap of over 6 eV were about 1.2 eV off. The work and the dipole are unchecked. About a fifth of the library was added after this comparison: most of its magnets, ordered alloys and semimetals, every crystal of over 24 atoms, and those with Pr, Nd or a noble gas.", "properties": {"valence offset": {"bar": "missed, with a mean error in a change of 0.92 eV, against a bar of 0.35 and 1.76 for predicting no change", "least_change_taken_as_resolved": "0.95 eV"}, "conduction offset": {"bar": "missed, with a mean error in a change of 0.70 eV, against a bar of 0.35 and 1.42 for predicting no change", "least_change_taken_as_resolved": "0.95 eV"}}}, "known_limit": "An outer plane is only partly filled on MgRh₂O₄(100) (which keeps RhO₂ of a plane of Rh₂O₄). Such a face's bare levels may be far from a real surface's, and so may the line-up where the crystals hardly bond. The comparison with measurements didn't count these among its partly filled polar planes. Where a line on other endings gives only their values, their warnings weren't printed. Such an ending may have a field, charge in its bands, next to no gap or rearranged atoms, as about half of those in a test of junctions did. Our DFT code often warns that a k-mesh, which is shifted off Γ, lacks the crystal's symmetry. For 107 bulk crystals with that warning, the HSE06 gaps were within 0.1 eV of VASP's. Its effect on the slabs is untested.", "warnings": ["Spin–orbit coupling may close or invert GeTe's gap, which these edges don't allow for, so they may be out by a few tenths of an eV.", "Nothing tests whether the two crystals would react, or whether this interface could be grown. Other faces, endings or oxygen contents can give very different values."], "caution": "Some of these results are doubtful; see the notes after them.", "substrate": {"formula": "MgRh2O4", "space_group": "Fd-3m", "lattice_lengths_A": [8.526, 8.526, 8.526], "face": "(100)", "cells_in_the_ending": 1, "outer_planes_before_relaxing": "RhO₂, Mg at 1.1 Å, Rh₂O₄ at 2.2 Å", "hse06_gap_eV": 3.12, "spin_orbit_coupling_included": true, "bare_ionisation_energy_eV": 6.63, "bare_electron_affinity_eV": 3.51}, "film": {"formula": "GeTe", "space_group": "Fm-3m", "lattice_lengths_A": [5.945, 5.945, 5.945], "face": "(100)", "cells_in_the_ending": 1, "outer_planes_before_relaxing": "GeTe, GeTe at 3.0 Å", "hse06_gap_eV": 0.28, "spin_orbit_coupling_included": true, "bare_ionisation_energy_eV": 4.36, "bare_electron_affinity_eV": 4.08}, "fit": "2 cells of GeTe(100) on 1 of MgRh₂O₄(100), with [010] along [011], in 36.3 Å² and 109 atoms; the film is strained by +1.4% and +1.4% in the plane and +0.1% along its normal", "values": {"valence_offset_eV": 1.44, "conduction_offset_eV": -1.4, "work_of_separation_J_per_m2": 1.89, "shortest_distance_across_A": 1.79, "interface_dipole_eV": -0.83, "alignment": "straddling (type I), with the lower conduction edge in GeTe and the higher valence edge in GeTe"}, "standard_errors": {"work_of_separation_J_per_m2": 0.02, "valence_offset_eV": 0.1, "conduction_offset_eV": 0.1, "interface_dipole_eV": 0.11, "shortest_distance_across_A": 0.01}, "definitions": {"valence_offset_eV": "The film's valence edge less the substrate's.", "conduction_offset_eV": "The film's conduction edge less the substrate's.", "work_of_separation_J_per_m2": "The energy to part the interface into two relaxed slabs, with the film still strained.", "shortest_distance_across_A": "The shortest distance between an atom of the substrate and one of the film.", "interface_dipole_eV": "How far joining raises the film's levels against the substrate's, from where a common vacuum level puts them.", "standard_errors": "Rough allowances for tied endings, a field in a slab or charge in r²SCAN's bands. They aren't statistical, and leave out the method's own error."}, "search": ["the learned potential PET-MAD, with D3's dispersion, relaxed 32 placings of 2 pairs of endings, and has a work of separation of 1.94 J/m² for this one", "MgRh₂O₄ ends, before relaxing and in one cell of its face, in RhO₂, Mg at 1.1 Å, Rh₂O₄ at 2.2 Å", "GeTe ends, before relaxing and in one cell of its face, in GeTe, GeTe at 3.0 Å"], "other_endings": ["in the same DFT with MgRh₂O₄ ending in another arrangement of the same planes, which ranks 0.05 J/m² behind: valence offset +1.23 eV, conduction offset −1.60 eV, dipole −1.06 eV and work of separation 1.92 J/m²", "another pair of endings ties with the first, in this ranking or in the potential's alone, so its values could have come first"], "bonding": "shortest distance across 1.79 Å (Ge–O, the film's atom first); contacts within 1.17 times their covalent radii and 0.7 Å of both atoms' shortest: Ge–O 5.5 per nm² at 1.79–1.80 Å, Te–Rh 5.5 per nm² at 2.57–2.91 Å, Te–Mg 2.8 per nm² at 3.18 Å", "structure": {"cell_A": [[6.029, 0.0, 0.0], [0.0, 6.029, 0.0], [0.0, 0.0, 60.48]], "symbols": "O Rh O Mg O O Rh Rh O O Mg O O Rh Rh O O Mg O O Rh Rh O O Mg O O Rh Rh O O Mg O O Rh Rh O O Mg O O Rh Rh O O Mg O O Rh Rh O O Mg O O Rh Rh O O Mg O O Rh Rh O O Mg O O Rh Rh O O Mg O Rh O Ge Te Ge Te Ge Te Ge Te Ge Te Ge Te Ge Te Ge Te Ge Te Ge Te Ge Te Ge Te Ge Te Ge Te Ge Te Ge Te", "substrate_atoms": 77, "positions_from_the_learned_potential_A": [[4.65, 0.4, 6.99], [3.31, 1.57, 7.4], [1.82, 2.65, 7.5], [5.86, 5.99, 8.38], [3.0, 4.28, 9.47], [3.01, 1.57, 9.4], [1.51, 2.96, 9.37], [4.46, 2.94, 9.41], [6.01, 1.56, 9.49], [6.0, 4.33, 9.42], [3.0, 5.91, 10.49], [4.67, 3.01, 11.46], [1.37, 3.01, 11.47], [6.02, 4.51, 11.51], [6.03, 1.5, 11.52], [1.37, 6.03, 11.61], [4.63, 6.02, 11.6], [3.01, 3.02, 12.57], [0.0, 1.39, 13.57], [0.0, 4.64, 13.57], [4.52, -0.0, 13.65], [1.51, -0.0, 13.65], [3.01, 4.64, 13.73], [3.01, 1.39, 13.73], [-0.0, 3.01, 14.71], [1.62, -0.0, 15.7], [4.41, -0.0, 15.7], [3.01, 1.51, 15.78], [3.01, 4.52, 15.78], [4.41, 3.01, 15.86], [1.62, 3.01, 15.86], [0.0, 0.0, 16.85], [3.01, 4.41, 17.83], [3.01, 1.62, 17.83], [1.51, 3.01, 17.91], [4.52, 3.01, 17.91], [6.03, 1.62, 17.99], [6.03, 4.41, 17.99], [3.01, 6.03, 18.98], [4.64, 3.01, 19.96], [1.39, 3.01, 19.96], [-0.0, 4.52, 20.04], [-0.0, 1.51, 20.04], [1.39, 6.03, 20.13], [4.64, -0.0, 20.13], [3.01, 3.01, 21.11], [0.0, 1.39, 22.09], [0.0, 4.64, 22.09], [4.52, -0.0, 22.18], [1.51, 6.03, 22.18], [3.01, 4.64, 22.26], [3.01, 1.39, 22.26], [-0.0, 3.01, 23.24], [1.62, 6.03, 24.23], [4.41, 6.03, 24.23], [3.01, 1.51, 24.31], [3.01, 4.52, 24.31], [4.41, 3.01, 24.39], [1.62, 3.01, 24.39], [6.02, 6.02, 25.39], [3.02, 4.39, 26.36], [3.02, 1.63, 26.34], [1.52, 3.01, 26.44], [4.54, 3.0, 26.44], [0.01, 1.65, 26.48], [0.03, 4.38, 26.51], [3.08, 0.02, 27.49], [4.69, 2.96, 28.49], [1.43, 2.98, 28.49], [0.01, 4.5, 28.54], [0.07, 1.42, 28.55], [1.43, 5.96, 28.59], [4.75, 6.0, 28.42], [3.06, 3.07, 29.56], [5.9, 4.79, 30.53], [1.19, 0.3, 30.62], [2.79, 1.55, 30.65], [2.92, 4.71, 53.33], [3.15, 1.48, 53.49], [2.97, 1.65, 50.67], [3.15, 4.5, 50.56], [3.05, 4.59, 47.49], [3.05, 1.58, 47.49], [3.05, 1.58, 44.52], [3.05, 4.59, 44.52], [3.05, 4.59, 41.54], [3.05, 1.58, 41.54], [3.05, 1.58, 38.57], [3.05, 4.59, 38.57], [2.86, 4.37, 35.56], [3.01, 1.6, 35.69], [3.12, 1.36, 32.42], [2.89, 4.55, 32.34], [5.94, 1.7, 53.33], [0.13, 4.49, 53.49], [5.98, 4.67, 50.67], [0.13, 1.49, 50.56], [0.04, 1.58, 47.49], [0.04, 4.59, 47.49], [0.04, 4.59, 44.52], [0.04, 1.58, 44.52], [0.04, 1.58, 41.54], [0.04, 4.59, 41.54], [0.04, 4.59, 38.57], [0.04, 1.58, 38.57], [0.23, 1.31, 35.54], [0.09, 4.59, 35.66], [6.0, 4.35, 32.29], [6.0, 1.5, 32.58]], "relaxed_positions_A": [[4.65, 0.4, 6.99], [3.31, 1.57, 7.4], [1.82, 2.65, 7.5], [5.86, 5.99, 8.38], [3.0, 4.28, 9.47], [3.01, 1.57, 9.4], [1.51, 2.96, 9.37], [4.46, 2.94, 9.41], [6.01, 1.56, 9.49], [6.0, 4.33, 9.42], [3.0, 5.91, 10.49], [4.67, 3.01, 11.46], [1.37, 3.01, 11.47], [6.02, 4.51, 11.51], [6.03, 1.5, 11.52], [1.37, 6.03, 11.61], [4.63, 6.02, 11.6], [3.01, 3.02, 12.57], [0.0, 1.39, 13.57], [0.0, 4.64, 13.57], [4.52, 0.0, 13.65], [1.51, 0.0, 13.65], [3.01, 4.64, 13.73], [3.01, 1.39, 13.73], [0.0, 3.01, 14.71], [1.62, 0.0, 15.7], [4.41, 0.0, 15.7], [3.01, 1.51, 15.78], [3.01, 4.52, 15.78], [4.41, 3.01, 15.86], [1.62, 3.01, 15.86], [0.0, 0.0, 16.85], [3.01, 4.41, 17.83], [3.01, 1.62, 17.83], [1.51, 3.01, 17.91], [4.52, 3.01, 17.91], [6.03, 1.62, 17.99], [6.03, 4.41, 17.99], [3.01, 6.03, 18.98], [4.64, 3.01, 19.96], [1.39, 3.01, 19.96], [0.0, 4.52, 20.04], [0.0, 1.51, 20.04], [1.39, 6.03, 20.13], [4.64, 0.0, 20.13], [3.01, 3.01, 21.11], [0.0, 1.39, 22.09], [0.0, 4.64, 22.09], [4.52, 0.0, 22.18], [1.51, 6.03, 22.18], [3.01, 4.64, 22.26], [3.01, 1.39, 22.26], [0.0, 3.01, 23.24], [1.62, 6.03, 24.23], [4.41, 6.03, 24.23], [3.01, 1.51, 24.31], [3.01, 4.52, 24.31], [4.41, 3.01, 24.39], [1.62, 3.01, 24.39], [6.02, 6.02, 25.39], [3.02, 4.39, 26.35], [3.01, 1.63, 26.34], [1.51, 3.01, 26.44], [4.53, 3.0, 26.44], [0.01, 1.64, 26.52], [0.01, 4.38, 26.52], [3.05, 0.01, 27.48], [4.66, 2.99, 28.49], [1.39, 3.0, 28.48], [-0.02, 4.51, 28.55], [0.02, 1.42, 28.59], [1.41, 5.97, 28.6], [4.72, 5.99, 28.47], [3.02, 3.12, 29.54], [6.02, 4.75, 30.54], [1.27, 0.31, 30.67], [2.87, 1.58, 30.64], [2.93, 4.73, 53.3], [3.15, 1.49, 53.47], [2.97, 1.67, 50.64], [3.15, 4.52, 50.54], [3.06, 4.61, 47.47], [3.06, 1.59, 47.47], [3.06, 1.59, 44.49], [3.06, 4.61, 44.49], [3.06, 4.61, 41.52], [3.06, 1.59, 41.52], [3.06, 1.59, 38.54], [3.06, 4.61, 38.54], [2.86, 4.36, 35.56], [3.04, 1.59, 35.68], [3.14, 1.43, 32.41], [2.92, 4.61, 32.35], [5.94, 1.71, 53.3], [0.14, 4.51, 53.47], [5.99, 4.68, 50.64], [0.14, 1.5, 50.54], [0.04, 1.59, 47.47], [0.04, 4.61, 47.47], [0.04, 4.61, 44.49], [0.04, 1.59, 44.49], [0.04, 1.59, 41.52], [0.04, 4.61, 41.52], [0.04, 4.61, 38.54], [0.04, 1.59, 38.54], [0.2, 1.33, 35.5], [0.06, 4.59, 35.66], [5.94, 4.4, 32.3], [6.05, 1.52, 32.56]], "largest_force_eV_per_A": 0.05}, "notes_on_the_results": {"warnings": ["Alone, the slab of MgRh₂O₄ has states deep in its gap, as a face that isn't fully reconstructed does. Its bare levels, the dipole and the work may therefore be far from a real surface's.", "The joined cell has next to no gap in r²SCAN, so the offsets depend on how the states there are filled."]}, "run_times": ["structure search with the learned potential PET-MAD and D3 (109 atoms): 270 s on 16 vCPUs (AMD EPYC).", "r²SCAN+rVV10 potentials and edges of a bulk crystal in our DFT code, 2 runs (2 to 14 atoms): 3 to 6 s each on 16 vCPUs (AMD EPYC).", "HSE06 band edges of a bulk crystal in our DFT code, 2 runs (2 to 14 atoms): 5 to 12 s each on 16 vCPUs (AMD EPYC).", "r²SCAN+rVV10 relaxation of a slab in our DFT code, 5 runs (32 to 109 atoms): 249 to 1,998 s each on 16 vCPUs (Intel Xeon).", "r²SCAN+rVV10 single point of a slab in our DFT code, 5 runs (32 to 109 atoms): 26 to 169 s each on 16 vCPUs (AMD EPYC)."]}